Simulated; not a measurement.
{"series": "Core-level shifts of the host's atoms around a guest on a site of Ge next to Sb on a site of Si in SiGe, ordered as zinc blende (the real alloy is random)", "what_changes": "the guest and the charge, and with them at times the shape or the kind of site", "about": "These values are gathered from the members' own records, and the series may have further members that aren't given here. A pair of members is compared in the methods that have both. The methods disagree on it if two put it in opposite orders, each by more than any stated margin, and it's otherwise too close to tell if one is within that margin. Signs are counted likewise. A percentage is null where the mean size is within the margin. Agreement between methods doesn't show that they're right.", "quantities": [{"quantity": "the Ge 2p shift of the defect's own Ge, or else of the one whose bonds it changes most, or if our count of bonds finds none, of the one within 5.5 Å that has the largest initial-state shift, against its own site in the perfect crystal (or, if it's on none, the mean of the sites), in eV", "methods_and_checks": ["Each is a ΔSCF shift in VASP, with a whole core hole, on r²SCAN's structure in a cell of 216 sites, and is positive for a higher binding energy. A small v is a vacancy. This method missed its lab check: r²SCAN's shifts of hosts' atoms were a mean 56% off those measured for the same bonds at surfaces, at interfaces and in films, mostly too large at charged defects and too small at neutral ones, and its shifts of guests were 89% off. That of Si–H in silicon had the wrong sign, and no metal's line was checked. With one k-point, atoms that should be alike beside a deep defect in silicon can differ in their places and shifts, and the most shifted of them is the one given. This host's narrow gap probably gives it the same error."], "members": [{"member": "B_Ge–Sb_Si(0)", "note": "The Ge is on or near a site of its own, 2.6 Å from the nearest part of the defect, and has 3 Si at 2.39 to 2.40 Å and 1 Sb at 2.64 Å.", "r²SCAN": 0.22, "HSE06": 0.23, "PBEsol": 0.2}, {"member": "P_Ge–Sb_Si(0)", "note": "The Ge is on or near a site of its own, 2.6 Å from the nearest part of the defect, and has 3 Si at 2.37 to 2.39 Å and 1 Sb at 2.62 Å.", "r²SCAN": -0.01, "HSE06": 0.0, "PBEsol": 0.0}], "agreement": {"margin": 0.1, "all methods": {"on_each_member's_sign": {"agree": 1, "disagree": 0, "too_close_to_tell": 1}, "on_each_pair's_order": {"agree": 1, "disagree": 0}}, "HSE06 against r²SCAN": {"on_each_member's_sign": {"agree": 1, "disagree": 0, "too_close_to_tell": 1}, "on_each_pair's_order": {"agree": 1, "disagree": 0}, "mean_difference": 0.01, "mean_absolute_difference_as_percent_of_the_mean_size": 8.7, "mean_absolute_difference_in_changes_between_members_as_percent_of_their_mean_size": 0.0}, "PBEsol against r²SCAN": {"on_each_member's_sign": {"agree": 1, "disagree": 0, "too_close_to_tell": 1}, "on_each_pair's_order": {"agree": 1, "disagree": 0}, "mean_difference": -0.005, "mean_absolute_difference_as_percent_of_the_mean_size": 13.0, "mean_absolute_difference_in_changes_between_members_as_percent_of_their_mean_size": 13.0}}}]}